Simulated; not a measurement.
{"material": "Pnma MoO₃(100) on I-42d ZnSiAs₂(110)", "family": "junctions of semiconductors and insulators", "design": {"substrate": "ZnSiAs2", "film": "MoO3", "fit": 1}, "method": "One abrupt interface between two stoichiometric slabs in vacuum, at 0 K, with the film strained to the substrate. Indices are on the axes of each space group's standard setting. Each crystal was relaxed beforehand in r²SCAN+rVV10 in VASP. The learned potential PET-MAD ranked its faces and endings, and with D3 chose the arrangement, and but for magnetic metals and some other magnets set the film's thinning and inner displacements and each slab's far face, which DFT holds as they are. r²SCAN+rVV10 in our DFT code (PAW, 480 eV, dipole correction) relaxed up to 6 Å on each side of the interface, and the same atoms of each slab alone, for up to three pairs of endings. The values are those of the pair with the highest work of separation less the cost of its two cuts, which is the potential's less what the bare slabs gain in DFT. Band edges are those of the unstrained bulk crystals in HSE06, plus any spin–orbit shift from r²SCAN in VASP, lined up by the atoms' potentials in each slab's middle, and followed to the interface along any field there.", "check_against_measurements": {"summary": "The valence offsets were compared with published measurements on 103 pairs, whatever face was measured, and the conduction offsets on 40, many of them derived from measured gaps. They were 0.91 and 0.93 eV off (root mean square). Half of the valence offsets were within 0.38 eV, but 19 missed by over 1 eV, and the worst by 3.9 eV. Sorted afterwards, those with a face that is said to be made neutral by a partly filled plane, or with a warning of a field, did no better than predicting no change, and those with a gap of over 6 eV were about 1.2 eV off. The work and the dipole are unchecked. About a fifth of the library was added after this comparison: most of its magnets, ordered alloys and semimetals, every crystal of over 24 atoms, and those with Pr, Nd or a noble gas.", "properties": {"valence offset": {"bar": "missed, with a mean error in a change of 0.92 eV, against a bar of 0.35 and 1.76 for predicting no change", "least_change_taken_as_resolved": "0.95 eV"}, "conduction offset": {"bar": "missed, with a mean error in a change of 0.70 eV, against a bar of 0.35 and 1.42 for predicting no change", "least_change_taken_as_resolved": "0.95 eV"}}}, "known_limit": "Our DFT code often warns that a k-mesh, which is shifted off Γ, lacks the crystal's symmetry. For 107 bulk crystals with that warning, the HSE06 gaps were within 0.1 eV of VASP's. Its effect on the slabs is untested.", "warnings": ["Nothing tests how far the two crystals would react in time, or whether this interface could be grown. Other faces, endings or oxygen contents can give very different values."], "caution": "Some of these results are doubtful; see the notes after them.", "substrate": {"formula": "ZnSiAs2", "space_group": "I-42d", "lattice_lengths_A": [5.592, 5.592, 10.902], "face": "(110)", "cells_in_the_ending": 1, "outer_planes_before_relaxing": "ZnSiAs₂, ZnSiAs₂ at 2.0 Å", "on_the_relaxed_bare_face": "each element's outermost atom lies at a depth of 0.0 Å for As, 0.8 Å for Zn and 0.9 Å for Si", "hse06_gap_eV": 1.69, "r2scan_rvv10_gap_without_spin_orbit_coupling_eV": 1.37, "spin_orbit_coupling_included": true, "bare_ionisation_energy_eV": 5.37, "bare_electron_affinity_eV": 3.68}, "film": {"formula": "MoO3", "space_group": "Pnma", "lattice_lengths_A": [13.616, 3.687, 3.901], "face": "(100)", "cells_in_the_ending": 1, "outer_planes_before_relaxing": "O, MoO at 1.8 Å, O at 2.2 Å", "on_the_relaxed_bare_face": "each element's outermost atom lies at a depth of 0.0 Å for O and 1.7 Å for Mo", "note": "The lattice lengths are the unstrained crystal's, and the bare levels the strained film's.", "hse06_gap_eV": 3.2, "r2scan_rvv10_gap_without_spin_orbit_coupling_eV": 2.25, "spin_orbit_coupling_included": true, "bare_ionisation_energy_eV": 9.57, "bare_electron_affinity_eV": 6.37}, "fit": "6 cells of MoO₃(100) on 2 of ZnSiAs₂(110), with [001] along [1-10], in 86.2 Å² and 240 atoms; the film is strained by +1.4% and −1.4% in the plane and +0.6% along its normal", "values": {"valence_offset_eV": -3.07, "conduction_offset_eV": -1.56, "work_of_separation_J_per_m2": 0.6, "shortest_distance_across_A": 1.68, "interface_dipole_eV": 1.14, "alignment": "staggered (type II), with the lower conduction edge in MoO₃ and the higher valence edge in ZnSiAs₂"}, "standard_errors": {"valence_offset_eV": 0.2, "conduction_offset_eV": 0.2, "interface_dipole_eV": 0.2}, "definitions": {"valence_offset_eV": "The film's valence edge less the substrate's.", "conduction_offset_eV": "The film's conduction edge less the substrate's.", "work_of_separation_J_per_m2": "The energy to part the interface into two relaxed slabs, with the film still strained.", "shortest_distance_across_A": "The shortest distance between an atom of the substrate and one of the film.", "interface_dipole_eV": "How far joining raises the film's levels against the substrate's, from where a common vacuum level puts them.", "standard_errors": "Rough allowances for tied endings, a field in a slab, charge in r²SCAN's bands or a semimetal's gap on the k-mesh. They aren't statistical, and leave out the method's own error."}, "search": ["the learned potential PET-MAD, with D3's dispersion, relaxed 32 placings, and has a work of separation of 0.75 J/m² for this one", "ZnSiAs₂ ends, before relaxing and in one cell of its face, in ZnSiAs₂, ZnSiAs₂ at 2.0 Å", "MoO₃ ends, before relaxing and in one cell of its face, in O, MoO at 1.8 Å, O at 2.2 Å"], "other_endings": [], "bonding": "shortest distance across 1.68 Å (O–Si, the film's atom first); contacts within 1.17 times their covalent radii and 0.7 Å of both atoms' shortest: O–Si 2.3 per nm² at 1.68–1.71 Å, O–Zn 2.3 per nm² at 1.97–2.08 Å", "structure": {"cell_A": [[4.643, 6.401, 0.0], [-8.825, 6.401, 0.0], [0.0, 0.0, 57.6]], "symbols": "As Zn Si As As Zn Si As As Zn Si As As Zn Si As As Zn Si As As Zn Si As As Zn Si As As Zn Si As As Zn Si As As Zn Si As As Zn Si As As Zn Si As As Zn Si As As Zn Si As As Zn Si As As Zn Si As As Zn Si As As Zn Si As As Zn Si As As Zn Si As As Zn Si As As Zn Si As As Zn Si As As Zn Si As O Mo O O O O Mo O O Mo O O O O Mo O O Mo O O O O Mo O O Mo O O O O Mo O O Mo O O O O Mo O O Mo O O O O Mo O O Mo O O O O Mo O O Mo O O O O Mo O O Mo O O O O Mo O O Mo O O O O Mo O O Mo O O O O Mo O O Mo O O O O Mo O O Mo O O O O Mo O O Mo O O O O Mo O O Mo O O O O Mo O O Mo O O O O Mo O O Mo O O O O Mo O O Mo O O O O Mo O", "substrate_atoms": 96, "positions_from_the_learned_potential_A": [[1.37, 3.94, 6.93], [-2.8, 9.41, 7.73], [-5.17, 6.02, 7.75], [-3.1, 7.0, 7.23], [-6.55, 7.2, 9.22], [2.26, 3.27, 9.17], [-2.06, 6.39, 9.26], [-4.23, 10.42, 9.37], [-3.14, 7.22, 11.22], [-5.44, 6.41, 11.28], [-3.14, 9.58, 11.28], [1.19, 3.96, 11.29], [-4.27, 10.36, 13.19], [-2.09, 6.4, 13.24], [2.32, 3.2, 13.24], [-6.53, 7.24, 13.29], [1.25, 4.04, 15.17], [-3.14, 9.6, 15.22], [-5.46, 6.4, 15.22], [-3.22, 7.16, 15.27], [-6.59, 7.16, 17.15], [2.32, 3.2, 17.2], [-2.09, 6.4, 17.2], [-4.21, 10.44, 17.25], [-3.16, 7.24, 19.12], [-5.46, 6.4, 19.17], [-3.14, 9.6, 19.17], [1.19, 3.96, 19.22], [-4.27, 10.36, 21.1], [-2.09, 6.4, 21.15], [2.32, 3.2, 21.15], [-6.53, 7.24, 21.2], [1.25, 4.04, 23.08], [-3.14, 9.6, 23.13], [-5.46, 6.4, 23.13], [-3.22, 7.16, 23.18], [-6.58, 7.17, 25.08], [2.19, 3.23, 25.23], [-2.02, 6.37, 25.05], [-4.31, 10.43, 25.09], [-2.92, 7.34, 27.01], [-5.4, 6.49, 27.16], [-3.17, 9.72, 27.01], [1.08, 3.85, 27.37], [-4.15, 10.1, 29.07], [-3.95, 12.56, 28.83], [-6.36, 9.21, 29.09], [-6.35, 6.94, 29.25], [-5.36, 3.94, 6.93], [-0.71, 3.01, 7.73], [1.56, 6.02, 7.75], [3.63, 7.0, 7.23], [0.18, 7.2, 9.22], [-4.47, 3.27, 9.17], [-8.79, 6.39, 9.26], [-2.14, 4.02, 9.37], [-1.05, 0.82, 11.22], [1.29, 6.41, 11.28], [-1.05, 3.18, 11.28], [-0.9, 10.36, 11.29], [-2.18, 3.96, 13.19], [4.64, 6.4, 13.24], [0.23, 9.6, 13.24], [0.2, 7.24, 13.29], [-5.49, 4.04, 15.17], [-1.05, 3.2, 15.22], [1.28, 6.4, 15.22], [3.51, 7.16, 15.27], [0.14, 7.16, 17.15], [-4.41, 3.2, 17.2], [4.64, 6.4, 17.2], [-2.12, 4.04, 17.25], [-1.07, 0.84, 19.12], [1.28, 6.4, 19.17], [-1.05, 3.2, 19.17], [-0.9, 10.36, 19.22], [-2.18, 3.96, 21.1], [4.64, 6.4, 21.15], [0.23, 9.6, 21.15], [0.2, 7.24, 21.2], [-5.49, 4.04, 23.08], [-1.05, 3.2, 23.13], [1.28, 6.4, 23.13], [3.51, 7.16, 23.18], [0.18, 7.15, 25.02], [-4.4, 3.21, 25.12], [4.6, 6.38, 25.15], [-2.1, 4.01, 25.15], [3.43, 7.13, 27.09], [1.08, 6.27, 27.11], [-1.18, 3.1, 27.15], [-5.6, 4.09, 27.05], [-2.46, 3.35, 29.11], [-2.15, 5.62, 29.63], [-0.2, 9.46, 29.0], [-0.83, 7.22, 28.46], [0.71, 3.63, 50.67], [0.59, 3.48, 49.02], [-0.42, 2.08, 48.82], [-6.56, 9.08, 48.45], [3.1, 6.93, 46.63], [-7.69, 7.53, 46.3], [-4.06, 12.53, 46.08], [-4.16, 12.39, 44.42], [-0.29, 2.26, 43.8], [-0.19, 2.41, 42.13], [3.14, 7.02, 41.92], [-7.74, 7.48, 41.58], [-0.37, 2.15, 39.78], [-6.6, 9.01, 39.43], [-7.92, 7.22, 39.22], [-7.82, 7.37, 37.56], [0.69, 3.64, 36.96], [0.58, 3.47, 35.32], [-0.39, 2.03, 35.12], [-6.54, 9.07, 34.61], [3.13, 6.98, 33.1], [-7.64, 7.57, 32.5], [-4.06, 12.61, 32.42], [4.25, 6.26, 30.78], [3.03, 6.83, 50.67], [2.92, 6.68, 49.02], [1.9, 5.28, 48.82], [-4.24, 12.28, 48.45], [0.78, 3.73, 46.63], [-5.37, 10.73, 46.3], [-6.38, 9.33, 46.08], [-6.48, 9.19, 44.42], [2.03, 5.47, 43.8], [2.13, 5.62, 42.13], [0.81, 3.82, 41.92], [-5.42, 10.68, 41.58], [1.96, 5.35, 39.78], [-4.27, 12.21, 39.43], [-5.6, 10.42, 39.22], [-5.5, 10.57, 37.56], [3.01, 6.84, 36.96], [2.91, 6.67, 35.31], [1.91, 5.26, 35.09], [-4.21, 12.25, 34.65], [0.69, 3.68, 33.01], [-5.39, 10.8, 32.62], [-6.41, 9.43, 32.47], [2.02, 3.21, 30.67], [-5.18, 7.9, 50.67], [-5.29, 7.75, 49.02], [-6.3, 6.34, 48.82], [-3.62, 6.95, 48.45], [-2.78, 11.2, 46.63], [-4.75, 5.39, 46.3], [-1.12, 10.4, 46.08], [-1.22, 10.26, 44.42], [-6.18, 6.53, 43.8], [-6.07, 6.68, 42.13], [-2.75, 11.29, 41.92], [-4.8, 5.35, 41.58], [-6.25, 6.42, 39.78], [-3.65, 6.87, 39.43], [-4.98, 5.08, 39.22], [-4.88, 5.24, 37.56], [-5.19, 7.91, 36.96], [-5.29, 7.77, 35.31], [-6.3, 6.36, 35.05], [-3.68, 6.98, 34.6], [-2.78, 11.19, 32.51], [-4.78, 5.36, 32.49], [-1.09, 10.35, 32.32], [-0.77, 9.99, 30.48], [-2.86, 11.1, 50.67], [-2.97, 10.95, 49.02], [-3.98, 9.55, 48.82], [-1.3, 10.15, 48.45], [-5.1, 8.0, 46.63], [-2.42, 8.59, 46.3], [-3.44, 7.2, 46.08], [-3.54, 7.05, 44.42], [-3.85, 9.73, 43.8], [-3.75, 9.88, 42.13], [-5.07, 8.09, 41.92], [-2.48, 8.55, 41.58], [-3.93, 9.62, 39.78], [-1.33, 10.07, 39.43], [-2.66, 8.28, 39.22], [-2.56, 8.44, 37.56], [-2.87, 11.11, 36.96], [-2.97, 10.95, 35.31], [-3.99, 9.55, 35.06], [-1.36, 10.17, 34.56], [-5.09, 8.07, 32.56], [-2.4, 8.6, 32.39], [-3.43, 7.21, 32.4], [-3.34, 6.7, 30.73], [-2.24, 5.77, 50.67], [-2.35, 5.61, 49.02], [-3.36, 4.21, 48.82], [-0.68, 4.82, 48.45], [0.16, 9.06, 46.63], [-1.8, 3.26, 46.3], [1.83, 8.27, 46.08], [1.72, 8.12, 44.42], [-3.23, 4.4, 43.8], [-3.13, 4.55, 42.13], [0.19, 9.16, 41.92], [-1.86, 3.21, 41.58], [-3.31, 4.29, 39.78], [-0.71, 4.74, 39.43], [-2.04, 2.95, 39.22], [-1.94, 3.1, 37.56], [-2.25, 5.78, 36.96], [-2.39, 5.63, 35.31], [-3.45, 4.26, 35.09], [-0.75, 4.75, 34.79], [0.12, 9.04, 32.98], [-1.87, 3.25, 32.39], [1.79, 8.2, 32.5], [1.51, 7.72, 30.9], [0.09, 8.97, 50.67], [-0.03, 8.81, 49.02], [-1.04, 7.41, 48.82], [1.64, 8.02, 48.45], [-2.16, 5.86, 46.63], [0.52, 6.46, 46.3], [-0.5, 5.07, 46.08], [-0.6, 4.92, 44.42], [-0.91, 7.6, 43.8], [-0.81, 7.75, 42.13], [-2.13, 5.96, 41.92], [0.46, 6.41, 41.58], [-0.99, 7.49, 39.78], [1.61, 7.94, 39.43], [0.28, 6.15, 39.22], [0.38, 6.31, 37.56], [0.07, 8.98, 36.96], [-0.06, 8.84, 35.31], [-1.1, 7.45, 35.09], [1.62, 8.04, 34.78], [-2.18, 5.85, 33.02], [0.52, 6.43, 32.9], [-0.5, 5.08, 32.55], [-0.52, 5.12, 30.83]], "relaxed_positions_A": [[1.37, 3.94, 6.93], [-2.8, 9.41, 7.73], [-5.17, 6.02, 7.75], [-3.1, 7.0, 7.23], [-6.55, 7.2, 9.22], [2.26, 3.27, 9.17], [-2.06, 6.39, 9.26], [-4.23, 10.42, 9.37], [-3.14, 7.22, 11.22], [-5.44, 6.41, 11.28], [-3.14, 9.58, 11.28], [1.19, 3.96, 11.29], [-4.27, 10.36, 13.19], [-2.09, 6.4, 13.24], [2.32, 3.2, 13.24], [-6.53, 7.24, 13.29], [1.25, 4.04, 15.17], [-3.14, 9.6, 15.22], [-5.46, 6.4, 15.22], [-3.22, 7.16, 15.27], [-6.59, 7.16, 17.15], [2.32, 3.2, 17.2], [-2.09, 6.4, 17.2], [-4.21, 10.44, 17.25], [-3.16, 7.24, 19.12], [-5.46, 6.4, 19.17], [-3.14, 9.6, 19.17], [1.19, 3.96, 19.22], [-4.27, 10.36, 21.1], [-2.09, 6.4, 21.15], [2.32, 3.2, 21.15], [-6.53, 7.24, 21.2], [1.25, 4.04, 23.08], [-3.14, 9.6, 23.13], [-5.46, 6.4, 23.13], [-3.22, 7.16, 23.18], [-6.59, 7.18, 25.07], [2.17, 3.24, 25.23], [-2.03, 6.37, 25.04], [-4.33, 10.42, 25.09], [-2.89, 7.34, 27.02], [-5.41, 6.52, 27.14], [-3.18, 9.71, 27.0], [1.07, 3.88, 27.38], [-4.14, 10.11, 29.07], [-3.9, 12.56, 28.8], [-6.35, 9.23, 29.06], [-6.31, 6.96, 29.26], [-5.36, 3.94, 6.93], [-0.71, 3.01, 7.73], [1.56, 6.02, 7.75], [3.63, 7.0, 7.23], [0.18, 7.2, 9.22], [-4.47, 3.27, 9.17], [-8.79, 6.39, 9.26], [-2.14, 4.02, 9.37], [-1.05, 0.82, 11.22], [1.29, 6.41, 11.28], [-1.05, 3.18, 11.28], [-0.9, 10.36, 11.29], [-2.18, 3.96, 13.19], [4.64, 6.4, 13.24], [0.23, 9.6, 13.24], [0.2, 7.24, 13.29], [-5.49, 4.04, 15.17], [-1.05, 3.2, 15.22], [1.28, 6.4, 15.22], [3.51, 7.16, 15.27], [0.14, 7.16, 17.15], [-4.41, 3.2, 17.2], [4.64, 6.4, 17.2], [-2.12, 4.04, 17.25], [-1.07, 0.84, 19.12], [1.28, 6.4, 19.17], [-1.05, 3.2, 19.17], [-0.9, 10.36, 19.22], [-2.18, 3.96, 21.1], [4.64, 6.4, 21.15], [0.23, 9.6, 21.15], [0.2, 7.24, 21.2], [-5.49, 4.04, 23.08], [-1.05, 3.2, 23.13], [1.28, 6.4, 23.13], [3.51, 7.16, 23.18], [0.18, 7.15, 25.02], [-4.41, 3.2, 25.11], [4.59, 6.38, 25.14], [-2.11, 4.01, 25.16], [3.45, 7.14, 27.1], [1.1, 6.31, 27.12], [-1.2, 3.11, 27.17], [-5.62, 4.11, 27.04], [-2.47, 3.37, 29.16], [-2.23, 5.68, 29.53], [-0.2, 9.51, 29.0], [-0.79, 7.26, 28.48], [0.71, 3.64, 50.68], [0.6, 3.49, 49.03], [-0.42, 2.09, 48.83], [-6.56, 9.09, 48.46], [3.1, 6.94, 46.65], [-7.69, 7.54, 46.31], [-4.06, 12.54, 46.1], [-4.16, 12.4, 44.43], [-0.29, 2.27, 43.81], [-0.18, 2.42, 42.14], [3.14, 7.03, 41.93], [-7.74, 7.49, 41.59], [-0.36, 2.16, 39.79], [-6.59, 9.01, 39.44], [-7.92, 7.23, 39.23], [-7.82, 7.38, 37.57], [0.69, 3.65, 36.97], [0.6, 3.5, 35.32], [-0.38, 2.05, 35.14], [-6.54, 9.07, 34.65], [3.15, 7.01, 33.11], [-7.65, 7.59, 32.49], [-4.08, 12.6, 32.42], [4.29, 6.25, 30.77], [3.03, 6.84, 50.68], [2.92, 6.69, 49.03], [1.91, 5.29, 48.83], [-4.24, 12.29, 48.46], [0.78, 3.74, 46.65], [-5.36, 10.74, 46.31], [-6.38, 9.34, 46.1], [-6.48, 9.2, 44.43], [2.03, 5.47, 43.81], [2.14, 5.62, 42.14], [0.82, 3.83, 41.93], [-5.42, 10.69, 41.59], [1.96, 5.36, 39.79], [-4.27, 12.21, 39.44], [-5.6, 10.43, 39.23], [-5.5, 10.58, 37.57], [3.01, 6.85, 36.97], [2.92, 6.7, 35.31], [1.92, 5.27, 35.12], [-4.21, 12.25, 34.69], [0.74, 3.73, 33.04], [-5.37, 10.77, 32.58], [-6.44, 9.41, 32.44], [2.03, 3.22, 30.66], [-5.17, 7.91, 50.68], [-5.29, 7.75, 49.03], [-6.3, 6.35, 48.83], [-3.62, 6.96, 48.46], [-2.78, 11.2, 46.65], [-4.74, 5.4, 46.31], [-1.11, 10.41, 46.1], [-1.22, 10.26, 44.43], [-6.17, 6.54, 43.81], [-6.07, 6.69, 42.14], [-2.74, 11.3, 41.93], [-4.8, 5.35, 41.59], [-6.25, 6.43, 39.79], [-3.65, 6.88, 39.44], [-4.98, 5.09, 39.23], [-4.88, 5.25, 37.57], [-5.19, 7.92, 36.97], [-5.3, 7.77, 35.31], [-6.31, 6.37, 35.09], [-3.68, 6.99, 34.64], [-2.76, 11.22, 32.66], [-4.78, 5.37, 32.45], [-1.11, 10.34, 32.31], [-0.81, 10.01, 30.48], [-2.85, 11.11, 50.68], [-2.97, 10.96, 49.03], [-3.98, 9.55, 48.83], [-1.3, 10.16, 48.46], [-5.1, 8.0, 46.65], [-2.42, 8.6, 46.31], [-3.44, 7.21, 46.1], [-3.54, 7.06, 44.43], [-3.85, 9.74, 43.81], [-3.75, 9.89, 42.14], [-5.07, 8.1, 41.93], [-2.48, 8.55, 41.59], [-3.92, 9.63, 39.79], [-1.33, 10.08, 39.44], [-2.66, 8.29, 39.23], [-2.56, 8.45, 37.57], [-2.87, 11.12, 36.97], [-2.96, 10.96, 35.31], [-3.98, 9.55, 35.09], [-1.36, 10.18, 34.6], [-5.1, 8.07, 32.7], [-2.41, 8.63, 32.38], [-3.45, 7.2, 32.39], [-3.36, 6.76, 30.72], [-2.23, 5.77, 50.68], [-2.35, 5.62, 49.03], [-3.36, 4.22, 48.83], [-0.68, 4.82, 48.46], [0.16, 9.07, 46.65], [-1.8, 3.27, 46.31], [1.83, 8.27, 46.1], [1.72, 8.13, 44.43], [-3.23, 4.41, 43.81], [-3.13, 4.56, 42.14], [0.2, 9.16, 41.93], [-1.86, 3.22, 41.59], [-3.3, 4.29, 39.79], [-0.71, 4.75, 39.44], [-2.04, 2.96, 39.23], [-1.94, 3.11, 37.57], [-2.25, 5.78, 36.97], [-2.37, 5.65, 35.31], [-3.45, 4.28, 35.12], [-0.76, 4.75, 34.8], [0.14, 9.09, 33.0], [-1.86, 3.25, 32.42], [1.77, 8.18, 32.49], [1.56, 7.76, 30.88], [0.09, 8.98, 50.68], [-0.02, 8.82, 49.03], [-1.04, 7.42, 48.83], [1.64, 8.02, 48.46], [-2.16, 5.87, 46.65], [0.52, 6.47, 46.31], [-0.49, 5.07, 46.1], [-0.6, 4.93, 44.43], [-0.91, 7.61, 43.81], [-0.8, 7.76, 42.14], [-2.12, 5.96, 41.93], [0.47, 6.42, 41.59], [-0.98, 7.5, 39.79], [1.61, 7.95, 39.44], [0.28, 6.16, 39.23], [0.39, 6.31, 37.57], [0.07, 8.99, 36.97], [-0.05, 8.86, 35.31], [-1.1, 7.47, 35.12], [1.6, 8.02, 34.8], [-2.17, 5.91, 33.03], [0.5, 6.43, 32.85], [-0.54, 5.05, 32.5], [-0.53, 5.11, 30.8]], "largest_force_eV_per_A": 0.076}, "notes_on_the_results": {"warnings": ["In r²SCAN's narrower gaps the two crystals' bands overlap, so charge that passes between them may make the offsets too small."]}, "run_times": ["structure search with the learned potential PET-MAD and D3 (240 atoms): 1,217 s on 16 vCPUs (AMD EPYC).", "r²SCAN+rVV10 potentials and edges of a bulk crystal in our DFT code, 2 runs (8 to 16 atoms): 6 to 8 s each on 16 vCPUs (AMD EPYC).", "HSE06 band edges of a bulk crystal in our DFT code, 2 runs (8 to 16 atoms): 13 to 18 s each on 16 vCPUs (Intel Xeon).", "r²SCAN+rVV10 relaxation of a slab in our DFT code, 3 runs (96 to 240 atoms): 271 to 3,571 s each on 16 vCPUs (Intel Xeon).", "r²SCAN+rVV10 single point of a slab in our DFT code, 3 runs (96 to 240 atoms): 79 to 503 s each on 16 vCPUs (AMD EPYC)."]}